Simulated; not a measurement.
{"material": "Fm-3m HfB₁₂(110) on R-3m RbNdS₂(10-14)", "family": "metals on semiconductors and insulators", "design": {"substrate": "RbNdS2", "film": "HfB12", "fit": 1}, "method": "One abrupt interface between two stoichiometric slabs in vacuum, at 0 K, with the film strained to the substrate. Indices are on the axes of each space group's standard setting. Each crystal was relaxed beforehand in r²SCAN+rVV10 in VASP. The learned potential PET-MAD ranked its faces and endings, and with D3 chose the arrangement, and but for magnetic metals and some other magnets set the film's thinning and inner displacements and each slab's far face, which DFT holds as they are. r²SCAN+rVV10 in our DFT code (PAW, 480 eV, dipole correction) relaxed up to 6 Å on each side of the interface, and the same atoms of each slab alone, for up to three pairs of endings. The values are those of the pair with the highest work of separation less the cost of its two cuts, which is the potential's less what the bare slabs gain in DFT. Band edges are those of the unstrained bulk crystals in HSE06, plus any spin–orbit shift from r²SCAN in VASP, lined up by the atoms' potentials in each slab's middle, and followed to the interface along any field there.", "check_against_measurements": {"summary": "The barriers were compared with published measurements on 249 pairs, whatever face was measured and with a pair's two barriers related by its measured gap, and were 0.45 eV off for electrons and 0.53 for holes (root mean square), with the largest misses on wide gaps. Their differences between two substrates under one metal beat predicting none, though for electrons only narrowly without the gaps of over 5 eV, but those between two metals on one substrate didn't: they were 0.44 eV off against 0.38, though 70% of those measured at 0.2 eV or more had the right sign. The works were compared with those of 62 pairs, mostly from liquid drops on ceramics or glass and then raised by 28% (the median by which the solid metals' calculated surface energies exceed their liquids' measured surface tensions), and were 0.76 J/m² too high on average, most of all on nitrides, SiC and diamond, and their differences were worse than predicting none (1.04 against 0.54 J/m²). The dipole is unchecked. Where two metals' barriers were calculated to differ by 0.65 eV or more, the measured difference was typically a third of that, so a ranking of metals is the calculation's, and may not hold in real contacts. The 25 electron barriers that were calculated at 0.6 eV or less, with 1.5 eV or more for holes, were 0.5 eV too low on average. About a fifth of the library was added after this comparison: most of its magnets, ordered alloys and semimetals, every crystal of over 24 atoms, and those with Pr, Nd or a noble gas. Eleven electron barriers with those metals, seven of them Cr's, were then 0.77 eV off, or 0.43 without Cr on BN, which was 2.2 eV too low. Three more were stopped unfinished.", "properties": {"electron barrier": {"bar": "missed, with an error in a change of substrate of 0.63 eV, against a bar of 0.40 and 1.31 for predicting no change", "least_change_taken_as_resolved": "0.65 eV"}, "hole barrier": {"bar": "missed, with an error in a change of substrate of 0.80 eV, against a bar of 0.40 and 1.71 for predicting no change", "least_change_taken_as_resolved": "0.8 eV"}}, "failed": {"a barrier's change between two metals on one substrate": "an error of 0.44 eV, against a bar of 0.40 and 0.38 for predicting no change", "work of separation": "an error in a change of 1.04 J/m², against a bar of 0.45 and 0.54 for predicting no change"}}, "known_limit": "Against measurements of liquid metals on crystals with a gap, this method's works of separation did worse than predicting no change. They are those of ideal, clean faces, and can be many times the measured ones, above all on diamond, SiC and nitrides.", "warnings": ["The 4f electrons of Nd are held in the core, as for a trivalent atom, by pslibrary's PAW files with an added f projector that was set by agreement with VASP.", "In real RbNdS₂, 4f levels can lie inside this gap, which may then be narrower, and neither code has them.", "Nothing tests how far the two crystals would react in time, or whether this interface could be grown. Other faces, endings or oxygen contents can give very different values."], "caution": "Some of these results are doubtful; see the notes after them.", "substrate": {"formula": "RbNdS2", "space_group": "R-3m", "lattice_lengths_A": [4.196, 4.196, 22.913], "face": "(10-14)", "cells_in_the_ending": 1, "outer_planes_before_relaxing": "RbNdS, S at 0.4 Å", "on_the_relaxed_bare_face": "each element's outermost atom lies at a depth of 0.0 Å for Rb, 0.0 Å for S and 0.4 Å for Nd", "hse06_gap_eV": 3.08, "r2scan_rvv10_gap_without_spin_orbit_coupling_eV": 2.53, "spin_orbit_coupling_included": true, "bare_ionisation_energy_eV": 5.21, "bare_electron_affinity_eV": 2.14}, "film": {"formula": "HfB12", "space_group": "Fm-3m", "lattice_lengths_A": [7.364, 7.364, 7.364], "face": "(110)", "cells_in_the_ending": 1, "outer_planes_before_relaxing": "B₅, B₅ at 0.9 Å, HfB₂ at 1.8 Å, B₅ at 2.6 Å", "on_the_relaxed_bare_face": "each element's outermost atom lies at a depth of 0.0 Å for B and 2.0 Å for Hf", "note": "The lattice lengths are the unstrained crystal's, and the bare levels the strained film's.", "bare_work_function_eV": 5.07}, "fit": "3 cells of HfB₁₂(110) on 3 of RbNdS₂(10-14), with [1-1-2] along [20-2-1], in 113.8 Å² and 228 atoms; the film is strained by +0.3% and −1.3% in the plane and +0.2% along its normal", "values": {"electron_barrier_eV": 0.28, "hole_barrier_eV": 2.8, "work_of_separation_J_per_m2": 1.26, "shortest_distance_across_A": 1.92, "interface_dipole_eV": 2.66}, "standard_errors": {"work_of_separation_J_per_m2": 0.04, "electron_barrier_eV": 0.42, "hole_barrier_eV": 0.42, "interface_dipole_eV": 0.74, "shortest_distance_across_A": 0.01}, "definitions": {"electron_barrier_eV": "The substrate's conduction edge less the Fermi level.", "hole_barrier_eV": "The Fermi level less the substrate's valence edge.", "work_of_separation_J_per_m2": "The energy to part the interface into two relaxed slabs, with the film still strained.", "shortest_distance_across_A": "The shortest distance between an atom of the substrate and one of the film.", "interface_dipole_eV": "How far joining raises the film's levels against the substrate's, from where a common vacuum level puts them.", "standard_errors": "Rough allowances for tied endings, a field in a slab, charge in r²SCAN's bands or a semimetal's gap on the k-mesh. They aren't statistical, and leave out the method's own error."}, "search": ["the learned potential PET-MAD, with D3's dispersion, relaxed 30 placings of 3 pairs of endings, and has a work of separation of 1.51 J/m² for this one", "RbNdS₂ ends, before relaxing and in one cell of its face, in RbNdS, S at 0.4 Å", "HfB₁₂ ends, before relaxing and in one cell of its face, in B₅, B₅ at 0.9 Å, HfB₂ at 1.8 Å, B₅ at 2.6 Å", "the potential has no spin, and was given La in place of Nd"], "other_endings": ["in the same DFT with HfB₁₂ ending in HfB₂, B₅ at 0.9 Å, B₅ at 1.7 Å, HfB₂ at 2.6 Å, which ranks 0.04 J/m² behind: electron barrier 1.02 eV, hole barrier 2.06 eV, dipole +1.23 eV and work of separation 1.34 J/m², with a bare work function of 4.38 eV for HfB₁₂ and B–S nearest across (its joined cell's furthest atom, of S, moved 0.75 Å)", "in the same DFT with HfB₁₂ ending in B₅, HfB₂ at 0.9 Å, B₅ at 1.8 Å, B₅ at 2.6 Å, which ranks 0.52 J/m² behind: electron barrier 0.61 eV, hole barrier 2.46 eV, dipole +2.11 eV and work of separation 0.95 J/m², with a bare work function of 4.86 eV for HfB₁₂ and B–S nearest across (its joined cell's furthest atom, of B, moved 1.83 Å; less sure, for a rearranged joined cell, a rearranged bare slab and the start of a reaction or of mixing)", "another pair of endings ties with the first, in this ranking or in the potential's alone, so its values could have come first"], "bonding": "shortest distance across 1.92 Å (B–S, the film's atom first); contacts within 1.17 times their covalent radii and 0.7 Å of both atoms' shortest: B–S 5.3 per nm² at 1.92–2.15 Å, B–Nd 7.0 per nm² at 2.54–3.31 Å, B–Rb 8.8 per nm² at 2.88–3.51 Å", "structure": {"cell_A": [[0.0, 9.045, 0.0], [-12.587, 0.0, 0.0], [0.0, 0.0, 40.32]], "symbols": "S Rb Nd S S Rb Nd S S Rb Nd S S Rb Nd S S Rb Nd S S Rb Nd S S Rb Nd S S Rb Nd S S Rb Nd S S Rb Nd S S Rb Nd S S Rb Nd S S Rb Nd S S Rb Nd S S Rb Nd S S Rb Nd S S Rb Nd S S Rb Nd S Hf B B B B B B B B B B B B Hf B B B B B B B B B B B B Hf B B B B B B B B B B B B Hf B B B B B B B B B B B B Hf B B B B B B B B B B B B Hf B B B B B B B B B B B B Hf B B B B B B B B B B B B Hf B B B B B B B B B B B B Hf B B B B B B B B B B B B Hf B B B B B B B B B B B B Hf B B B B B B B B B B B B Hf B B B B B B B B B B B B", "substrate_atoms": 72, "positions_from_the_learned_potential_A": [[-8.39, 1.72, 6.69], [-6.29, 8.16, 6.71], [-6.29, 3.55, 7.01], [-4.19, 5.56, 7.06], [-6.29, 3.72, 9.81], [-4.19, 1.15, 9.96], [-4.2, 5.73, 9.94], [-6.29, 7.67, 10.13], [-8.39, 5.79, 12.88], [-6.29, 3.21, 13.08], [-6.29, 7.73, 13.08], [-4.2, 0.62, 13.29], [-6.29, 7.74, 15.95], [-4.2, 5.15, 16.15], [-4.2, 0.63, 16.15], [-6.29, 2.57, 16.36], [-8.4, 0.7, 19.04], [-6.24, 7.11, 19.18], [-6.3, 2.66, 19.25], [-4.18, 4.5, 19.6], [-6.54, 2.66, 22.31], [-8.35, 0.03, 22.08], [-4.19, 4.27, 22.66], [-6.11, 6.42, 22.4], [-4.19, 1.72, 6.69], [-2.09, 8.16, 6.71], [-2.1, 3.55, 7.01], [-12.59, 5.56, 7.06], [-2.1, 3.72, 9.81], [-12.59, 1.15, 9.96], [-0.0, 5.73, 9.94], [-2.1, 7.67, 10.13], [-4.2, 5.79, 12.88], [-2.1, 3.21, 13.08], [-2.1, 7.73, 13.08], [-0.0, 0.62, 13.29], [-2.1, 7.74, 15.95], [0.0, 5.15, 16.15], [0.0, 0.63, 16.15], [-2.1, 2.57, 16.36], [-4.21, 0.68, 19.06], [-2.13, 7.1, 19.23], [-2.07, 2.62, 19.3], [-12.57, 4.58, 19.57], [-1.81, 2.43, 22.25], [-4.37, 8.96, 22.13], [-0.01, 4.64, 22.66], [-2.22, 6.37, 22.49], [-12.58, 1.72, 6.69], [-10.48, 8.16, 6.71], [-10.49, 3.55, 7.01], [-8.39, 5.56, 7.06], [-10.49, 3.72, 9.81], [-8.39, 1.15, 9.96], [-8.39, 5.73, 9.94], [-10.49, 7.67, 10.13], [-12.59, 5.79, 12.88], [-10.49, 3.21, 13.08], [-10.49, 7.73, 13.08], [-8.39, 0.62, 13.29], [-10.49, 7.74, 15.95], [-8.39, 5.15, 16.15], [-8.39, 0.63, 16.15], [-10.49, 2.57, 16.36], [-12.55, 0.67, 19.03], [-10.52, 7.15, 19.19], [-10.51, 2.66, 19.26], [-8.41, 4.62, 19.49], [-10.43, 2.66, 22.49], [-0.15, 8.95, 22.09], [-8.46, 4.77, 22.42], [-10.55, 6.67, 22.47], [-4.98, 8.02, 33.5], [-4.34, 3.01, 33.63], [-5.64, 3.99, 33.53], [-6.8, 0.3, 33.11], [-7.16, 3.32, 33.22], [-2.79, 3.45, 33.12], [-5.54, 5.66, 33.24], [-4.2, 1.42, 33.16], [-7.12, 1.82, 32.34], [-2.86, 4.88, 32.16], [-4.13, 6.13, 32.34], [-5.54, 1.01, 32.17], [-2.54, 1.75, 32.3], [-4.77, 3.33, 31.1], [-8.41, 1.44, 31.24], [-5.57, 8.45, 31.28], [-2.67, 1.84, 30.57], [-2.75, 4.86, 30.41], [-6.91, 1.92, 30.5], [-5.49, 0.92, 30.43], [-4.16, 5.86, 30.52], [-2.71, 3.38, 29.63], [-6.9, 3.35, 29.63], [-4.12, 1.38, 29.62], [-5.48, 5.38, 29.63], [-6.94, 0.39, 29.57], [-4.91, 8.05, 28.89], [-4.08, 2.88, 28.7], [-5.46, 3.84, 28.73], [-6.95, 0.38, 27.9], [-6.87, 3.34, 27.8], [-2.6, 3.48, 27.86], [-5.46, 5.25, 27.69], [-4.07, 1.31, 27.87], [-6.88, 1.88, 26.96], [-2.49, 5.03, 27.08], [-4.1, 5.67, 26.72], [-5.47, 0.86, 27.09], [-2.61, 1.9, 27.0], [-4.81, 3.21, 26.43], [-8.37, 1.38, 26.15], [-5.5, 8.41, 26.11], [-2.35, 1.71, 25.31], [-3.03, 4.85, 25.4], [-7.03, 1.62, 25.09], [-5.31, 0.99, 25.33], [-4.08, 6.3, 24.98], [-3.02, 3.2, 24.8], [-6.83, 3.07, 24.23], [-3.96, 1.78, 24.61], [-5.6, 6.0, 24.23], [-6.46, 0.01, 24.66], [-9.18, 1.99, 33.5], [-8.53, 6.03, 33.63], [-9.83, 7.01, 33.53], [-11.0, 3.31, 33.11], [-11.36, 6.33, 33.22], [-6.99, 6.47, 33.12], [-9.74, 8.68, 33.24], [-8.4, 4.43, 33.16], [-11.31, 4.83, 32.34], [-7.06, 7.9, 32.16], [-8.33, 0.1, 32.34], [-9.73, 4.02, 32.17], [-6.73, 4.77, 32.3], [-8.96, 6.34, 31.1], [-0.02, 4.45, 31.24], [-9.76, 2.42, 31.28], [-6.86, 4.85, 30.57], [-6.95, 7.87, 30.41], [-11.1, 4.94, 30.5], [-9.69, 3.93, 30.43], [-8.35, 8.88, 30.52], [-6.91, 6.39, 29.63], [-11.1, 6.37, 29.63], [-8.31, 4.39, 29.62], [-9.67, 8.4, 29.63], [-11.14, 3.4, 29.57], [-9.05, 1.89, 28.83], [-8.31, 5.87, 28.68], [-9.68, 6.87, 28.71], [-11.2, 3.42, 27.88], [-11.11, 6.28, 27.85], [-6.83, 6.36, 27.84], [-9.65, 8.41, 27.86], [-8.34, 4.3, 27.84], [-11.1, 4.88, 26.88], [-6.87, 7.86, 27.13], [-8.32, 8.82, 26.92], [-9.72, 3.75, 27.07], [-6.94, 4.81, 26.74], [-9.07, 6.4, 26.43], [-12.57, 4.45, 25.93], [-9.72, 2.36, 25.89], [-6.28, 4.52, 24.87], [-7.02, 7.69, 25.42], [-11.12, 4.83, 25.03], [-9.56, 4.02, 25.35], [-8.13, 0.06, 25.05], [-7.18, 6.05, 24.94], [-11.18, 6.42, 24.32], [-8.0, 4.61, 25.03], [-9.72, 8.79, 24.67], [-10.69, 3.07, 24.38], [-0.79, 5.01, 33.5], [-0.14, 9.04, 33.63], [-1.44, 0.98, 33.53], [-2.61, 6.33, 33.11], [-2.97, 0.3, 33.22], [-11.18, 0.44, 33.12], [-1.35, 2.65, 33.24], [-0.0, 7.45, 33.16], [-2.92, 7.85, 32.34], [-11.25, 1.87, 32.16], [-12.52, 3.11, 32.34], [-1.34, 7.04, 32.17], [-10.93, 7.78, 32.3], [-0.57, 0.31, 31.1], [-4.21, 7.47, 31.24], [-1.37, 5.44, 31.28], [-11.06, 7.87, 30.57], [-11.14, 1.84, 30.41], [-2.71, 7.95, 30.5], [-1.3, 6.95, 30.43], [-12.55, 2.85, 30.52], [-11.11, 0.36, 29.63], [-2.71, 0.34, 29.63], [-12.51, 7.4, 29.62], [-1.28, 2.37, 29.63], [-2.75, 6.42, 29.57], [-0.59, 4.88, 28.91], [-12.51, 8.89, 28.67], [-1.26, 0.86, 28.72], [-2.98, 6.56, 27.82], [-2.64, 0.3, 27.82], [-11.05, 0.4, 27.86], [-1.2, 2.42, 27.85], [-12.57, 7.26, 27.88], [-2.5, 7.95, 26.8], [-11.01, 1.9, 27.05], [-12.5, 2.85, 26.82], [-1.38, 6.63, 27.1], [-11.11, 7.84, 27.02], [-0.57, 0.47, 26.41], [-4.12, 7.41, 26.31], [-1.34, 5.45, 25.78], [-10.74, 7.69, 25.38], [-11.3, 1.72, 25.33], [-2.96, 7.8, 25.05], [-1.29, 7.22, 25.43], [-12.47, 3.02, 24.96], [-11.36, 0.12, 24.71], [-3.1, 0.37, 24.65], [-12.34, 7.76, 24.81], [-1.43, 2.69, 24.19], [-2.38, 6.26, 24.4]], "relaxed_positions_A": [[-8.39, 1.72, 6.69], [-6.29, 8.16, 6.71], [-6.29, 3.55, 7.01], [-4.19, 5.56, 7.06], [-6.29, 3.72, 9.81], [-4.19, 1.15, 9.96], [-4.2, 5.73, 9.94], [-6.29, 7.67, 10.13], [-8.39, 5.79, 12.88], [-6.29, 3.21, 13.08], [-6.29, 7.73, 13.08], [-4.2, 0.62, 13.29], [-6.29, 7.74, 15.95], [-4.2, 5.15, 16.15], [-4.2, 0.63, 16.15], [-6.29, 2.57, 16.36], [-8.42, 0.66, 18.97], [-6.25, 7.05, 19.21], [-6.3, 2.59, 19.23], [-4.18, 4.43, 19.55], [-6.52, 2.62, 22.16], [-8.48, 0.02, 22.03], [-4.18, 4.07, 22.52], [-6.21, 6.18, 22.52], [-4.19, 1.72, 6.69], [-2.09, 8.16, 6.71], [-2.1, 3.55, 7.01], [-12.59, 5.56, 7.06], [-2.1, 3.72, 9.81], [-12.59, 1.15, 9.96], [-0.0, 5.73, 9.94], [-2.1, 7.67, 10.13], [-4.2, 5.79, 12.88], [-2.1, 3.21, 13.08], [-2.1, 7.73, 13.08], [0.0, 0.62, 13.29], [-2.1, 7.74, 15.95], [0.0, 5.15, 16.15], [0.0, 0.63, 16.15], [-2.1, 2.57, 16.36], [-4.2, 0.63, 18.99], [-2.14, 7.04, 19.23], [-2.08, 2.58, 19.29], [-12.58, 4.5, 19.53], [-1.83, 2.34, 22.1], [-4.49, 8.82, 22.06], [-0.05, 4.58, 22.58], [-2.3, 6.2, 22.44], [-12.58, 1.72, 6.69], [-10.48, 8.16, 6.71], [-10.49, 3.55, 7.01], [-8.39, 5.56, 7.06], [-10.49, 3.72, 9.81], [-8.39, 1.15, 9.96], [-8.39, 5.73, 9.94], [-10.49, 7.67, 10.13], [-12.59, 5.79, 12.88], [-10.49, 3.21, 13.08], [-10.49, 7.73, 13.08], [-8.39, 0.62, 13.29], [-10.49, 7.74, 15.95], [-8.39, 5.15, 16.15], [-8.39, 0.63, 16.15], [-10.49, 2.57, 16.36], [-12.56, 0.63, 18.94], [-10.54, 7.08, 19.16], [-10.55, 2.59, 19.16], [-8.41, 4.51, 19.26], [-10.54, 2.62, 22.38], [-0.23, 8.79, 21.95], [-8.57, 4.62, 22.07], [-10.56, 6.52, 22.35], [-4.96, 7.9, 33.47], [-4.31, 2.9, 33.6], [-5.61, 3.88, 33.5], [-6.78, 0.18, 33.08], [-7.14, 3.2, 33.19], [-2.77, 3.34, 33.09], [-5.52, 5.55, 33.21], [-4.18, 1.3, 33.13], [-7.09, 1.7, 32.31], [-2.84, 4.77, 32.13], [-4.11, 6.01, 32.31], [-5.51, 0.89, 32.14], [-2.51, 1.63, 32.27], [-4.74, 3.21, 31.07], [-8.39, 1.32, 31.21], [-5.55, 8.34, 31.25], [-2.64, 1.72, 30.54], [-2.73, 4.74, 30.38], [-6.89, 1.81, 30.47], [-5.47, 0.8, 30.39], [-4.14, 5.75, 30.49], [-2.69, 3.26, 29.6], [-6.88, 3.24, 29.6], [-4.1, 1.26, 29.59], [-5.45, 5.27, 29.6], [-6.92, 0.27, 29.54], [-4.86, 7.92, 28.85], [-4.08, 2.78, 28.66], [-5.46, 3.73, 28.67], [-6.85, 0.2, 27.83], [-6.92, 3.16, 27.81], [-2.58, 3.33, 27.83], [-5.39, 5.24, 27.77], [-4.06, 1.22, 27.81], [-6.94, 1.74, 26.91], [-2.54, 4.87, 27.03], [-4.07, 5.64, 26.76], [-5.46, 0.78, 27.0], [-2.59, 1.77, 26.96], [-4.77, 3.15, 26.35], [-8.42, 1.31, 26.02], [-5.57, 8.32, 25.96], [-2.44, 1.66, 25.28], [-3.01, 4.75, 25.34], [-7.1, 1.61, 24.98], [-5.41, 0.95, 25.24], [-4.09, 6.15, 24.99], [-3.05, 3.13, 24.65], [-7.09, 3.13, 24.17], [-4.02, 1.69, 24.47], [-5.57, 5.77, 24.3], [-6.57, -0.02, 24.53], [-9.16, 1.87, 33.47], [-8.51, 5.91, 33.6], [-9.81, 6.89, 33.5], [-10.98, 3.19, 33.08], [-11.34, 6.22, 33.19], [-6.97, 6.35, 33.09], [-9.72, 8.56, 33.21], [-8.37, 4.31, 33.13], [-11.29, 4.71, 32.31], [-7.03, 7.78, 32.13], [-8.31, -0.02, 32.31], [-9.71, 3.9, 32.14], [-6.71, 4.65, 32.27], [-8.94, 6.22, 31.07], [0.01, 4.33, 31.21], [-9.74, 2.31, 31.25], [-6.84, 4.74, 30.54], [-6.92, 7.75, 30.38], [-11.08, 4.82, 30.47], [-9.67, 3.82, 30.39], [-8.33, 8.76, 30.49], [-6.89, 6.28, 29.6], [-11.08, 6.25, 29.6], [-8.29, 4.27, 29.59], [-9.65, 8.28, 29.6], [-11.11, 3.28, 29.54], [-9.05, 1.77, 28.82], [-8.31, 5.77, 28.67], [-9.67, 6.76, 28.66], [-11.11, 3.26, 27.83], [-11.11, 6.16, 27.83], [-6.86, 6.22, 27.79], [-9.61, 8.33, 27.85], [-8.3, 4.26, 27.77], [-11.16, 4.75, 26.85], [-6.94, 7.7, 27.0], [-8.31, 8.82, 26.92], [-9.69, 3.75, 26.95], [-6.77, 4.65, 26.87], [-9.07, 6.27, 26.3], [-12.6, 4.35, 25.88], [-9.76, 2.3, 25.8], [-6.52, 4.53, 25.14], [-7.08, 7.59, 25.27], [-11.19, 4.73, 24.96], [-9.59, 3.95, 25.21], [-8.24, -0.06, 25.01], [-7.25, 6.0, 24.5], [-11.25, 6.34, 24.25], [-8.11, 4.52, 24.56], [-9.82, 8.68, 24.59], [-10.75, 2.99, 24.32], [-0.76, 4.89, 33.47], [-0.12, 8.93, 33.6], [-1.42, 0.86, 33.5], [-2.58, 6.21, 33.08], [-2.95, 0.19, 33.19], [-11.16, 0.32, 33.09], [-1.32, 2.53, 33.21], [0.02, 7.33, 33.13], [-2.9, 7.73, 32.31], [-11.23, 1.75, 32.13], [-12.5, 3.0, 32.31], [-1.32, 6.92, 32.14], [-10.9, 7.66, 32.27], [-0.55, 0.19, 31.07], [-4.19, 7.35, 31.21], [-1.35, 5.32, 31.25], [-11.04, 7.75, 30.54], [-11.12, 1.72, 30.38], [-2.69, 7.84, 30.47], [-1.28, 6.83, 30.39], [-12.53, 2.73, 30.49], [-11.08, 0.25, 29.6], [-2.68, 0.22, 29.6], [-12.49, 7.29, 29.59], [-1.26, 2.25, 29.6], [-2.72, 6.3, 29.54], [-0.61, 4.84, 28.88], [-12.49, 8.78, 28.66], [-1.24, 0.74, 28.69], [-2.84, 6.39, 27.83], [-2.63, 0.21, 27.8], [-11.05, 0.27, 27.82], [-1.18, 2.28, 27.8], [-12.52, 7.19, 27.84], [-2.58, 7.84, 26.82], [-11.04, 1.75, 26.98], [-12.49, 2.73, 26.76], [-1.32, 6.65, 27.02], [-11.03, 7.7, 27.03], [-0.52, 0.22, 26.34], [-4.17, 7.36, 26.2], [-1.37, 5.36, 25.75], [-10.85, 7.61, 25.37], [-11.34, 1.63, 25.26], [-2.96, 7.74, 25.02], [-1.29, 7.09, 25.32], [-12.52, 2.95, 24.87], [-11.41, 0.02, 24.54], [-3.12, 0.32, 24.54], [-12.38, 7.64, 24.61], [-1.48, 2.56, 24.09], [-2.42, 6.17, 24.36]], "largest_force_eV_per_A": 0.047}, "notes_on_the_results": {"warnings": ["The Fermi level has reached r²SCAN's own conduction band, whose carriers hold it back, so the barriers are less sure. The edges are read just behind the relaxed atoms."]}, "run_times": ["structure search with the learned potential PET-MAD and D3 (228 atoms): 846 s on 16 vCPUs (AMD EPYC).", "r²SCAN+rVV10 potentials and edges of a bulk crystal in our DFT code (4 atoms): 6 s on 16 vCPUs (AMD EPYC).", "HSE06 band edges of a bulk crystal in our DFT code (4 atoms): 14 s on 16 vCPUs (AMD EPYC).", "r²SCAN+rVV10 relaxation of a slab in our DFT code, 9 runs (72 to 228 atoms): 98 to 1,805 s each on 16 vCPUs (AMD EPYC, Intel Xeon).", "r²SCAN+rVV10 single point of a slab in our DFT code, 6 runs (72 to 228 atoms): 84 to 559 s each on 16 vCPUs (AMD EPYC, Intel Xeon).", "r²SCAN+rVV10 single point of a slab in our DFT code (228 atoms): 197 s on 60 vCPUs (AMD EPYC)."]}